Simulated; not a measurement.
{"material": "P6₃/mcm Nb₅N₆(0001) on Pnnm OsAs₂(010)", "family": "metals on semiconductors and insulators", "design": {"substrate": "OsAs2", "film": "Nb5N6", "fit": 1}, "method": "One abrupt interface between two stoichiometric slabs in vacuum, at 0 K, with the film strained to the substrate. Indices are on the axes of each space group's standard setting. Each crystal was relaxed beforehand in r²SCAN+rVV10 in VASP. The learned potential PET-MAD ranked its faces and endings, and with D3 chose the arrangement, and but for magnetic metals and some other magnets set the film's thinning and inner displacements and each slab's far face, which DFT holds as they are. r²SCAN+rVV10 in our DFT code (PAW, 480 eV, dipole correction) relaxed up to 6 Å on each side of the interface, and the same atoms of each slab alone, for up to three pairs of endings. The values are those of the pair with the highest work of separation less the cost of its two cuts, which is the potential's less what the bare slabs gain in DFT. Band edges are those of the unstrained bulk crystals in HSE06, plus any spin–orbit shift from r²SCAN in VASP, lined up by the atoms' potentials in each slab's middle, and followed to the interface along any field there.", "check_against_measurements": {"summary": "The barriers were compared with published measurements on 249 pairs, whatever face was measured and with a pair's two barriers related by its measured gap, and were 0.45 eV off for electrons and 0.53 for holes (root mean square), with the largest misses on wide gaps. Their differences between two substrates under one metal beat predicting none, though for electrons only narrowly without the gaps of over 5 eV, but those between two metals on one substrate didn't: they were 0.44 eV off against 0.38, though 70% of those measured at 0.2 eV or more had the right sign. The works were compared with those of 62 pairs, mostly from liquid drops on ceramics or glass and then raised by 28% (the median by which the solid metals' calculated surface energies exceed their liquids' measured surface tensions), and were 0.76 J/m² too high on average, most of all on nitrides, SiC and diamond, and their differences were worse than predicting none (1.04 against 0.54 J/m²). The dipole is unchecked. Where two metals' barriers were calculated to differ by 0.65 eV or more, the measured difference was typically a third of that, so a ranking of metals is the calculation's, and may not hold in real contacts. The 25 electron barriers that were calculated at 0.6 eV or less, with 1.5 eV or more for holes, were 0.5 eV too low on average. About a fifth of the library was added after this comparison: most of its magnets, ordered alloys and semimetals, every crystal of over 24 atoms, and those with Pr, Nd or a noble gas. Eleven electron barriers with those metals, seven of them Cr's, were then 0.77 eV off, or 0.43 without Cr on BN, which was 2.2 eV too low. Three more were stopped unfinished.", "properties": {"electron barrier": {"bar": "missed, with an error in a change of substrate of 0.63 eV, against a bar of 0.40 and 1.31 for predicting no change", "least_change_taken_as_resolved": "0.65 eV"}, "hole barrier": {"bar": "missed, with an error in a change of substrate of 0.80 eV, against a bar of 0.40 and 1.71 for predicting no change", "least_change_taken_as_resolved": "0.8 eV"}}, "failed": {"a barrier's change between two metals on one substrate": "an error of 0.44 eV, against a bar of 0.40 and 0.38 for predicting no change", "work of separation": "an error in a change of 1.04 J/m², against a bar of 0.45 and 0.54 for predicting no change"}}, "known_limit": "Against measurements of liquid metals on crystals with a gap, this method's works of separation did worse than predicting no change. They are those of ideal, clean faces, and can be many times the measured ones, above all on diamond, SiC and nitrides.", "warnings": ["Nothing tests how far the two crystals would react in time, or whether this interface could be grown. Other faces, endings or oxygen contents can give very different values."], "substrate": {"formula": "OsAs2", "space_group": "Pnnm", "lattice_lengths_A": [5.411, 6.197, 3.027], "face": "(010)", "cells_in_the_ending": 1, "outer_planes_before_relaxing": "As, Os at 0.8 Å, As at 1.7 Å", "on_the_relaxed_bare_face": "each element's outermost atom lies at a depth of 0.0 Å for As and 1.0 Å for Os", "hse06_gap_eV": 1.25, "r2scan_rvv10_gap_without_spin_orbit_coupling_eV": 0.81, "spin_orbit_coupling_included": true, "bare_ionisation_energy_eV": 5.85, "bare_electron_affinity_eV": 4.59}, "film": {"formula": "Nb5N6", "space_group": "P6_3/mcm", "lattice_lengths_A": [5.2, 5.2, 10.387], "face": "(0001)", "cells_in_the_ending": 1, "outer_planes_before_relaxing": "Nb, N₃ at 1.3 Å, Nb₃ at 2.6 Å (the cut goes through a plane of Nb₂, and leaves it partly filled, with Nb)", "on_the_relaxed_bare_face": "each element's outermost atom lies at a depth of 0.0 Å for Nb and 0.9 Å for N", "note": "The lattice lengths are the unstrained crystal's, and the bare levels the strained film's.", "bare_work_function_eV": 3.46}, "fit": "2 cells of Nb₅N₆(0001) on 3 of OsAs₂(010), with [11-20] along [100], in 49.1 Å² and 138 atoms; the film is strained by +4.1% and +0.8% in the plane and −1.6% along its normal", "values": {"electron_barrier_eV": 0.34, "hole_barrier_eV": 0.91, "work_of_separation_J_per_m2": 1.93, "shortest_distance_across_A": 2.57, "interface_dipole_eV": -1.47}, "standard_errors": {}, "definitions": {"electron_barrier_eV": "The substrate's conduction edge less the Fermi level.", "hole_barrier_eV": "The Fermi level less the substrate's valence edge.", "work_of_separation_J_per_m2": "The energy to part the interface into two relaxed slabs, with the film still strained.", "shortest_distance_across_A": "The shortest distance between an atom of the substrate and one of the film.", "interface_dipole_eV": "How far joining raises the film's levels against the substrate's, from where a common vacuum level puts them."}, "search": ["the learned potential PET-MAD, with D3's dispersion, relaxed 32 placings, and has a work of separation of 2.18 J/m² for this one", "OsAs₂ ends, before relaxing and in one cell of its face, in As, Os at 0.8 Å, As at 1.7 Å", "Nb₅N₆ ends, before relaxing and in one cell of its face, in Nb, N₃ at 1.3 Å, Nb₃ at 2.6 Å (the cut goes through a plane of Nb₂, and leaves it partly filled, with Nb)"], "other_endings": [], "bonding": "shortest distance across 2.57 Å (Nb–As, the film's atom first); contacts within 1.17 times their covalent radii and 0.7 Å of both atoms' shortest: Nb–As 6.1 per nm² at 2.57–2.98 Å, Nb–Os 4.1 per nm² at 3.15–3.26 Å", "structure": {"cell_A": [[0.0, 5.411, 0.0], [-9.082, 0.0, 0.0], [0.0, 0.0, 53.76]], "symbols": "As Os As As Os As As Os As As Os As As Os As As Os As As Os As As Os As As Os As As Os As As Os As As Os As As Os As As Os As As Os As As Os As As Os As As Os As As Os As As Os As As Os As As Os As As Os As As Os As Nb N N N Nb Nb Nb N N N Nb Nb N N N Nb Nb Nb N N N Nb Nb N N N Nb Nb Nb N N N Nb Nb N N N Nb Nb Nb N N N Nb Nb N N N Nb Nb Nb N N N Nb Nb N N N Nb Nb Nb N N N Nb", "substrate_atoms": 72, "positions_from_the_learned_potential_A": [[-6.06, 4.47, 6.91], [-4.54, 2.79, 7.93], [-6.05, 0.96, 8.61], [-4.54, 3.62, 10.1], [-6.05, 0.01, 10.91], [-4.54, 1.75, 11.74], [-6.05, 4.49, 13.17], [-4.54, 2.71, 13.99], [-6.05, 0.92, 14.82], [-4.54, 3.63, 16.26], [-6.05, 0.0, 17.09], [-4.54, 1.78, 17.92], [-6.05, 4.49, 19.36], [-4.54, 2.71, 20.19], [-6.05, 0.92, 21.02], [-4.54, 3.63, 22.46], [-6.05, 0.0, 23.29], [-4.54, 1.78, 24.12], [-6.05, 4.47, 25.54], [-4.54, 2.72, 26.4], [-6.04, 0.94, 27.21], [-4.54, 3.68, 28.7], [-6.07, 0.09, 29.43], [-4.49, 1.77, 30.29], [-3.03, 4.47, 6.91], [-1.52, 2.79, 7.93], [-3.03, 0.96, 8.61], [-1.51, 3.62, 10.1], [-3.03, 0.01, 10.91], [-1.51, 1.75, 11.74], [-3.03, 4.49, 13.17], [-1.51, 2.71, 13.99], [-3.03, 0.92, 14.82], [-1.51, 3.63, 16.26], [-3.03, 0.0, 17.09], [-1.51, 1.78, 17.92], [-3.03, 4.49, 19.36], [-1.51, 2.71, 20.19], [-3.03, 0.92, 21.02], [-1.51, 3.63, 22.46], [-3.03, 0.0, 23.29], [-1.51, 1.78, 24.12], [-3.03, 4.48, 25.56], [-1.53, 2.71, 26.38], [-3.02, 0.92, 27.23], [-1.51, 3.63, 28.66], [-2.96, 0.01, 29.52], [-1.51, 1.82, 30.38], [-0.0, 4.47, 6.91], [-7.57, 2.79, 7.93], [-9.08, 0.96, 8.61], [-7.57, 3.62, 10.1], [-9.08, 0.01, 10.91], [-7.57, 1.75, 11.74], [0.0, 4.49, 13.17], [-7.57, 2.71, 13.99], [0.0, 0.92, 14.82], [-7.57, 3.63, 16.26], [0.0, 0.0, 17.09], [-7.57, 1.78, 17.92], [0.0, 4.49, 19.36], [-7.57, 2.71, 20.19], [0.0, 0.92, 21.02], [-7.57, 3.63, 22.46], [0.0, 0.0, 23.29], [-7.57, 1.78, 24.12], [-0.01, 4.46, 25.53], [-7.57, 2.72, 26.36], [-0.02, 0.92, 27.17], [-7.58, 3.77, 28.56], [-0.04, 0.09, 29.38], [-7.67, 1.88, 30.07], [-1.86, 4.14, 46.85], [-1.84, 0.45, 46.0], [-0.4, 3.26, 45.99], [-3.32, 3.28, 45.99], [-0.28, 5.07, 44.67], [-3.42, 5.09, 44.66], [-1.87, 2.26, 44.67], [-3.36, 3.3, 43.37], [-1.83, 0.49, 43.37], [-0.39, 3.22, 43.37], [-0.37, 1.44, 42.13], [-1.85, 4.13, 42.11], [-3.37, 4.98, 40.87], [-0.4, 5.09, 40.88], [-1.83, 2.36, 40.87], [-1.9, 0.56, 39.56], [-3.39, 3.19, 39.56], [-0.31, 3.27, 39.56], [-0.4, 5.08, 38.25], [-1.83, 2.37, 38.25], [-3.37, 4.98, 38.25], [-1.84, 4.13, 37.0], [-0.37, 1.44, 36.98], [-1.82, 0.5, 35.75], [-0.4, 3.22, 35.74], [-3.35, 3.3, 35.76], [-0.29, 5.06, 34.41], [-3.41, 5.1, 34.46], [-1.87, 2.29, 34.41], [-3.31, 3.33, 33.13], [-1.86, 0.43, 33.13], [-0.46, 3.33, 33.1], [-1.95, 4.18, 32.08], [-6.4, 1.43, 46.85], [-6.38, 3.15, 46.0], [-4.94, 0.56, 45.99], [-7.87, 0.58, 45.99], [-4.82, 2.36, 44.67], [-7.96, 2.39, 44.66], [-6.41, 4.96, 44.67], [-7.9, 0.59, 43.37], [-6.37, 3.2, 43.37], [-4.94, 0.51, 43.37], [-4.91, 4.15, 42.13], [-6.39, 1.43, 42.11], [-7.92, 2.28, 40.87], [-4.94, 2.38, 40.88], [-6.37, 5.07, 40.87], [-6.44, 3.26, 39.56], [-7.93, 0.49, 39.56], [-4.86, 0.56, 39.56], [-4.94, 2.38, 38.25], [-6.37, 5.07, 38.25], [-7.92, 2.27, 38.25], [-6.39, 1.43, 37.0], [-4.91, 4.14, 37.0], [-6.38, 3.2, 35.77], [-4.93, 0.51, 35.79], [-7.91, 0.6, 35.76], [-4.82, 2.35, 34.49], [-7.96, 2.38, 34.45], [-6.41, 4.96, 34.48], [-7.85, 0.57, 33.17], [-6.37, 3.12, 33.17], [-4.93, 0.54, 33.23], [-6.36, 1.41, 32.21]], "relaxed_positions_A": [[-6.06, 4.47, 6.91], [-4.54, 2.79, 7.93], [-6.05, 0.96, 8.61], [-4.54, 3.62, 10.1], [-6.05, 0.01, 10.91], [-4.54, 1.75, 11.74], [-6.05, 4.49, 13.17], [-4.54, 2.71, 13.99], [-6.05, 0.92, 14.82], [-4.54, 3.63, 16.26], [-6.05, 0.0, 17.09], [-4.54, 1.78, 17.92], [-6.05, 4.49, 19.36], [-4.54, 2.71, 20.19], [-6.05, 0.92, 21.02], [-4.54, 3.63, 22.46], [-6.05, 0.0, 23.29], [-4.54, 1.78, 24.12], [-6.04, 4.47, 25.55], [-4.53, 2.71, 26.39], [-6.04, 0.93, 27.2], [-4.52, 3.63, 28.7], [-6.03, 0.04, 29.39], [-4.51, 1.75, 30.37], [-3.03, 4.47, 6.91], [-1.52, 2.79, 7.93], [-3.03, 0.96, 8.61], [-1.51, 3.62, 10.1], [-3.03, 0.01, 10.91], [-1.51, 1.75, 11.74], [-3.03, 4.49, 13.17], [-1.51, 2.71, 13.99], [-3.03, 0.92, 14.82], [-1.51, 3.63, 16.26], [-3.03, 0.0, 17.09], [-1.51, 1.78, 17.92], [-3.03, 4.49, 19.36], [-1.51, 2.71, 20.19], [-3.03, 0.92, 21.02], [-1.51, 3.63, 22.46], [-3.03, 0.0, 23.29], [-1.51, 1.78, 24.12], [-3.03, 4.5, 25.57], [-1.53, 2.71, 26.37], [-3.02, 0.92, 27.25], [-1.52, 3.61, 28.67], [-2.99, 0.01, 29.53], [-1.54, 1.82, 30.4], [-0.0, 4.47, 6.91], [-7.57, 2.79, 7.93], [-9.08, 0.96, 8.61], [-7.57, 3.62, 10.1], [-9.08, 0.01, 10.91], [-7.57, 1.75, 11.74], [0.0, 4.49, 13.17], [-7.57, 2.71, 13.99], [0.0, 0.92, 14.82], [-7.57, 3.63, 16.26], [0.0, 0.0, 17.09], [-7.57, 1.78, 17.92], [0.0, 4.49, 19.36], [-7.57, 2.71, 20.19], [0.0, 0.92, 21.02], [-7.57, 3.63, 22.46], [0.0, 0.0, 23.29], [-7.57, 1.78, 24.12], [-0.01, 4.46, 25.54], [-7.57, 2.72, 26.37], [-0.03, 0.92, 27.18], [-7.57, 3.72, 28.58], [-0.01, 0.07, 29.37], [-7.64, 1.84, 30.14], [-1.85, 4.14, 46.95], [-1.83, 0.45, 46.1], [-0.39, 3.26, 46.09], [-3.31, 3.28, 46.09], [-0.27, 5.07, 44.76], [-3.41, 5.09, 44.76], [-1.86, 2.26, 44.77], [-3.35, 3.3, 43.47], [-1.82, 0.49, 43.47], [-0.38, 3.22, 43.47], [-0.36, 1.44, 42.22], [-1.84, 4.13, 42.21], [-3.36, 4.98, 40.97], [-0.39, 5.09, 40.97], [-1.82, 2.36, 40.97], [-1.89, 0.56, 39.66], [-3.38, 3.19, 39.66], [-0.3, 3.27, 39.66], [-0.39, 5.08, 38.34], [-1.82, 2.37, 38.35], [-3.37, 4.98, 38.35], [-1.83, 4.15, 37.0], [-0.37, 1.44, 37.13], [-1.82, 0.51, 35.86], [-0.36, 3.22, 35.87], [-3.35, 3.28, 35.88], [-0.27, 5.05, 34.53], [-3.4, 5.09, 34.57], [-1.86, 2.27, 34.54], [-3.3, 3.32, 33.28], [-1.85, 0.42, 33.26], [-0.45, 3.3, 33.25], [-1.94, 4.15, 32.21], [-6.39, 1.43, 46.95], [-6.37, 3.15, 46.1], [-4.93, 0.56, 46.09], [-7.86, 0.58, 46.09], [-4.81, 2.36, 44.76], [-7.95, 2.39, 44.76], [-6.4, 4.96, 44.77], [-7.89, 0.59, 43.47], [-6.36, 3.2, 43.47], [-4.93, 0.51, 43.47], [-4.9, 4.15, 42.22], [-6.38, 1.43, 42.21], [-7.91, 2.28, 40.97], [-4.93, 2.38, 40.97], [-6.36, 5.07, 40.97], [-6.43, 3.26, 39.66], [-7.92, 0.49, 39.66], [-4.85, 0.56, 39.66], [-4.93, 2.38, 38.34], [-6.36, 5.07, 38.35], [-7.91, 2.27, 38.35], [-6.39, 1.45, 37.0], [-4.9, 4.14, 37.16], [-6.38, 3.22, 35.89], [-4.91, 0.51, 35.91], [-7.91, 0.58, 35.88], [-4.8, 2.34, 34.59], [-7.96, 2.39, 34.55], [-6.41, 4.96, 34.57], [-7.84, 0.58, 33.29], [-6.36, 3.14, 33.3], [-4.92, 0.54, 33.35], [-6.35, 1.44, 32.33]], "largest_force_eV_per_A": 0.053}, "run_times": ["structure search with the learned potential PET-MAD and D3 (138 atoms): 254 s on 16 vCPUs (AMD EPYC).", "r²SCAN+rVV10 potentials and edges of a bulk crystal in our DFT code (6 atoms): 11 s on 16 vCPUs (Intel Xeon).", "HSE06 band edges of a bulk crystal in our DFT code (6 atoms): 9 s on 16 vCPUs (AMD EPYC).", "r²SCAN+rVV10 relaxation of a slab in our DFT code, 2 runs (72 to 138 atoms): 175 to 1,883 s each on 16 vCPUs (Intel Xeon).", "r²SCAN+rVV10 single point of a slab in our DFT code, 2 runs (72 to 138 atoms): 160 to 455 s each on 16 vCPUs (Intel Xeon).", "r²SCAN+rVV10 relaxation of a slab in our DFT code (66 atoms): 510 s on 16 vCPUs (Intel Xeon).", "r²SCAN+rVV10 single point of a slab in our DFT code (66 atoms): 308 s on 16 vCPUs (Intel Xeon)."]}